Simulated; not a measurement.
{"formula": "Ba3Rh(BO3)3", "space_group": "R-3", "property": "effective masses", "method": {"name": "r²SCAN without spin–orbit coupling or phonons, as the bare bands' conductivity masses, averaged over each edge's carriers at 300 K", "program": "The DFT code and BoltzTraP2 26.3.1"}, "notes": ["A carrier's mass is the harmonic mean over directions.", "The distance to the next band is the least at one k-point, among the states within 0.1 eV of the edge.", "Values are capped at 50 mₑ. A heavier mass is only rough, and the interpolation's noise can make it far too light.", "The remaining notes are on the crystal's structure and ground state.", "In our tests on compounds of Rh, Ir, Pd, Pt or Au with oxygen or a halogen, the gap in r²SCAN was typically 30 to 50% narrower than HSE06's, which may itself be too wide."], "caution": "Some of these results are doubtful; see the notes after them.", "values": {"electron_mass_mₑ": 5.6, "electron_masses_by_direction_mₑ": {"in the ab plane": 15, "along c": 2.5}, "electron_density_of_states_mass_mₑ": 11, "effective_density_of_conduction_states_at_300_K_per_cm3": 8.6e+20, "conduction_bottom_at": "Γ", "distance_to_the_next_conduction_band_eV": 0.0, "hole_mass_mₑ": 12, "hole_masses_by_direction_mₑ": {"in the ab plane": "over 50", "along c": 4.2}, "hole_density_of_states_mass_mₑ": 15, "effective_density_of_valence_states_at_300_K_per_cm3": 1.4e+21, "valence_top_at": "Γ", "distance_to_the_next_valence_band_eV": 0.14}, "structure": {"cell": {"a": 12.573, "c": 9.276}, "sites": [["Ba", "18f", 0.0372, 0.4699, 0.3014], ["Rh", "3a", 0, 0, 0], ["Rh", "3b", 0, 0, 0.5], ["B", "18f", 0.051, 0.1758, 0.2339], ["O", "18f", 0.0135, 0.2549, 0.1863], ["O", "18f", 0.0224, 0.8854, 0.1453], ["O", "18f", 0.0452, 0.1555, 0.3822]], "relaxed_in": "r²SCAN", "starting_structure": "a guess, made by putting other elements into another crystal's structure, and relaxing or resizing it with learned potentials"}, "ground_state": {"method": "r²SCAN", "program": "dft", "energy_above_hull_meV_per_atom": 0, "magnetic_order": "none"}, "notes_on_the_results": {"notes": ["Two bands meet at the conduction bottom, to within 5 meV.", "Holes, whose edge lies at Γ: 430 mₑ in the ab plane and 4.19 along c, with a harmonic mean of 12.3. Their density-of-states mass, with all bands and valleys, is 14.9 mₑ. At the edge's own wavevector, the next band lies 0.19 eV lower. Among the states within 0.1 eV of the edge, that vertical distance falls to about 0.14 eV.", "The gap of these bands, 2.23 eV, is well under HSE06's with spin–orbit coupling, 3.80, but HSE06 can overstate the gaps of such compounds, so either may be the nearer."], "on_the_method": {"known_error": "We have no test on bands as narrow as its electrons' and holes', whose masses depend strongly on the functional, and whose real carriers often hop as small polarons."}}, "run_times": {"this_property": ["r²SCAN single point with band energies, 4 runs (32 atoms, 3×3×3 k-mesh): from 12 s (bands at 30 k-points) to 54 s (bands at 320 k-points) on 16 vCPUs, summing to 2.3 min.", "BoltzTraP2, band interpolation and Boltzmann transport (32 atoms, 10 bands, 204 irreducible k-points): 4 s on 4 vCPUs (AMD EPYC).", "Together these used 37 vCPU-minutes."]}}